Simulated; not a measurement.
{"formula": "V3P2", "space_group": "P4/m", "property": "Bader charges", "method": {"name": "r²SCAN, with Bader's analysis of the density", "program": "our DFT code", "known_error": "In our tests on over 100 crystals, our DFT code's and VASP's mean charges of an element differed by 0.01 e in the median, and by about 0.3 e at most, in perchlorates, where our DFT code's match a calculation with all the electrons."}, "notes": ["Sites are numbered by element in the order of the structure's list, and are given only where an element's atoms differ by 0.05 e or more.", "A Bader charge is not an oxidation state: in a salt it's usually smaller, and in an alloy it also counts how the atoms share the space.", "Our own script averages the atoms' charges, and gives any maximum of the density on a bond between two like atoms of a non-metal or metalloid to those atoms.", "Electrons between the atoms, as in an electride, count as an atom's unless the density has a maximum there.", "The remaining notes are on the crystal's structure and ground state.", "r²SCAN can give a metal moments that are too large, or that the real one lacks, and can choose the wrong order."], "caution": "The crystal's structure or ground state is in some doubt; see the notes after the results.", "values": {"mean_charges_e": {"V": 0.99, "P": -1.48}, "charges_of_unlike_sites_e": {"V1": 0.77, "V2": 0.63, "V3": 1.19, "V4": 0.98, "V5": 1.04}, "mean_basin_volumes_Å3": {"V": 10.0, "P": 17.8}}, "structure": {"cell": {"a": 9.099, "c": 3.174}, "sites": [["V", "1a", 0, 0, 0], ["V", "1d", 0.5, 0.5, 0.5], ["V", "2e", 0, 0.5, 0], ["V", "4j", 0.3129, 0.3675, 0], ["V", "4k", 0.1043, 0.784, 0.5], ["P", "4j", 0.0868, 0.2523, 0], ["P", "4k", 0.219, 0.5444, 0.5]], "relaxed_in": "r²SCAN", "starting_structure": "a guess, made by putting other elements into another crystal's structure, and relaxing or resizing it with learned potentials"}, "ground_state": {"method": "r²SCAN", "program": "our DFT code", "energy_above_hull_meV_per_atom": 0, "magnetic_order": "ferrimagnetic", "kind_of_order_is_decided_in_this_method": false}, "notes_on_the_results": {"notes": ["The remaining notes are on the crystal's structure and ground state.", "The magnetic order is undecided, since the lowest states are too close to rank with confidence."]}, "run_times": {"this_property": ["Our DFT code, r²SCAN single point with Bader charges (20 atoms, 320 k-points, spin-polarised): 59 s on 16 vCPUs (AMD EPYC)."]}}